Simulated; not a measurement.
{"material": "Aem2 Bi₂TeO₅(100) on R3m MoS₂(0001)", "family": "junctions of semiconductors and insulators", "design": {"substrate": "MoS2 R3m", "film": "Bi2TeO5", "fit": 1}, "method": "One abrupt interface between two stoichiometric slabs in vacuum, at 0 K, with the film strained to the substrate. Indices are on the axes of each space group's standard setting. Each crystal was relaxed beforehand in r²SCAN+rVV10 in VASP. The learned potential PET-MAD ranked its faces and endings, and with D3 chose the arrangement, and but for magnetic metals and some other magnets set the film's thinning and inner displacements and each slab's far face, which DFT holds as they are. r²SCAN+rVV10 in our DFT code (PAW, 480 eV, dipole correction) relaxed up to 6 Å on each side of the interface, and the same atoms of each slab alone, for up to three pairs of endings. The values are those of the pair with the highest work of separation less the cost of its two cuts, which is the potential's less what the bare slabs gain in DFT. Band edges are those of the unstrained bulk crystals in HSE06, plus any spin–orbit shift from r²SCAN in VASP, lined up by the atoms' potentials in each slab's middle, and followed to the interface along any field there.", "check_against_measurements": {"summary": "The valence offsets were compared with published measurements on 103 pairs, whatever face was measured, and the conduction offsets on 40, many of them derived from measured gaps. They were 0.91 and 0.93 eV off (root mean square). Half of the valence offsets were within 0.38 eV, but 19 missed by over 1 eV, and the worst by 3.9 eV. Sorted afterwards, those with a face that is said to be made neutral by a partly filled plane, or with a warning of a field, did no better than predicting no change, and those with a gap of over 6 eV were about 1.2 eV off. The work and the dipole are unchecked. About a fifth of the library was added after this comparison: most of its magnets, ordered alloys and semimetals, every crystal of over 24 atoms, and those with Pr, Nd or a noble gas.", "properties": {"valence offset": {"bar": "missed, with a mean error in a change of 0.92 eV, against a bar of 0.35 and 1.76 for predicting no change", "least_change_taken_as_resolved": "0.95 eV"}, "conduction offset": {"bar": "missed, with a mean error in a change of 0.70 eV, against a bar of 0.35 and 1.42 for predicting no change", "least_change_taken_as_resolved": "0.95 eV"}}}, "known_limit": "Our DFT code often warns that a k-mesh, which is shifted off Γ, lacks the crystal's symmetry. For 107 bulk crystals with that warning, the HSE06 gaps were within 0.1 eV of VASP's. Its effect on the slabs is untested.", "warnings": ["Only those faces of Bi₂TeO₅ that have small cells were tried, so it may have one of lower energy.", "Nothing tests how far the two crystals would react in time, or whether this interface could be grown. Other faces, endings or oxygen contents can give very different values."], "caution": "Some of these results are doubtful; see the notes after them.", "substrate": {"formula": "MoS2", "space_group": "R3m", "lattice_lengths_A": [3.178, 3.178, 18.608], "face": "(0001)", "cells_in_the_ending": 1, "outer_planes_before_relaxing": "S, Mo at 1.6 Å", "on_the_relaxed_bare_face": "each element's outermost atom lies at a depth of 0.0 Å for S and 1.6 Å for Mo", "hse06_gap_eV": 1.41, "r2scan_rvv10_gap_without_spin_orbit_coupling_eV": 1.02, "spin_orbit_coupling_included": true, "bare_ionisation_energy_eV": 5.74, "bare_electron_affinity_eV": 4.33}, "film": {"formula": "Bi2TeO5", "space_group": "Aem2", "lattice_lengths_A": [11.521, 16.439, 5.494], "face": "(100)", "cells_in_the_ending": 1, "outer_planes_before_relaxing": "O₂, BiTe₂ at 0.7 Å, O₂ at 1.6 Å, O₂ at 2.3 Å", "on_the_relaxed_bare_face": "each element's outermost atom lies at a depth of 0.0 Å for O, 0.4 Å for Bi and 0.6 Å for Te", "note": "The lattice lengths are the unstrained crystal's, and the bare levels the strained film's.", "hse06_gap_eV": 3.09, "r2scan_rvv10_gap_without_spin_orbit_coupling_eV": 2.47, "spin_orbit_coupling_included": true, "bare_ionisation_energy_eV": 6.1, "bare_electron_affinity_eV": 3.01}, "fit": "1 cell of Bi₂TeO₅(100) on 5 of MoS₂(0001), with [001] along [10-10], in 43.7 Å² and 124 atoms; the film is strained by +0.2% and −3.4% in the plane and +1.9% along its normal", "values": {"valence_offset_eV": -0.47, "conduction_offset_eV": 1.2, "work_of_separation_J_per_m2": 0.36, "shortest_distance_across_A": 3.21, "interface_dipole_eV": -0.11, "alignment": "straddling (type I), with the lower conduction edge in MoS₂ and the higher valence edge in MoS₂"}, "standard_errors": {}, "definitions": {"valence_offset_eV": "The film's valence edge less the substrate's.", "conduction_offset_eV": "The film's conduction edge less the substrate's.", "work_of_separation_J_per_m2": "The energy to part the interface into two relaxed slabs, with the film still strained.", "shortest_distance_across_A": "The shortest distance between an atom of the substrate and one of the film.", "interface_dipole_eV": "How far joining raises the film's levels against the substrate's, from where a common vacuum level puts them."}, "search": ["the learned potential PET-MAD, with D3's dispersion, relaxed 32 placings, and has a work of separation of 0.43 J/m² for this one", "MoS₂ ends, before relaxing and in one cell of its face, in S, Mo at 1.6 Å", "Bi₂TeO₅ ends, before relaxing and in one cell of its face, in O₂, BiTe₂ at 0.7 Å, O₂ at 1.6 Å, O₂ at 2.3 Å"], "other_endings": [], "bonding": "shortest distance across 3.21 Å (O–S, the film's atom first); contacts within 1.17 times their covalent radii and 0.7 Å of both atoms' shortest: none", "structure": {"cell_A": [[0.0, 5.504, 0.0], [-7.944, -2.752, 0.0], [0.0, 0.0, 60.48]], "symbols": "S Mo S S Mo S S Mo S S Mo S S Mo S S Mo S S Mo S S Mo S S Mo S S Mo S S Mo S S Mo S S Mo S S Mo S S Mo S S Mo S S Mo S S Mo S S Mo S S Mo S O O Bi Te Te O O O O O Bi Bi Bi O O O O O O Bi Bi Bi O O O O O Te Te Bi O O O O Bi Te Te O O O O O Bi Bi Bi O O O O O O Bi Bi Bi O O O O O Te Te Bi O O", "substrate_atoms": 60, "positions_from_the_learned_potential_A": [[-4.77, 0.93, 7.22], [-4.77, 2.76, 8.78], [-4.77, 0.93, 10.33], [-6.36, 0.0, 13.36], [-6.36, 1.83, 14.92], [-6.36, 0.0, 16.47], [-6.36, 1.83, 19.57], [-4.77, 0.92, 21.12], [-6.36, 1.83, 22.68], [-4.77, 0.96, 25.69], [-4.77, 2.79, 27.24], [-4.76, 0.97, 28.8], [-1.59, 0.93, 7.22], [-1.59, 2.76, 8.78], [-1.59, 0.93, 10.33], [-3.18, 0.0, 13.36], [-3.18, 1.83, 14.92], [-3.18, 0.0, 16.47], [-3.18, 1.83, 19.57], [-1.59, 0.92, 21.12], [-3.18, 1.83, 22.68], [-1.58, 0.96, 25.69], [-1.58, 2.79, 27.25], [-1.59, 0.96, 28.8], [-3.18, 3.68, 7.22], [-3.18, 0.01, 8.78], [-3.18, 3.68, 10.33], [-4.77, 2.75, 13.36], [-4.77, -0.92, 14.92], [-4.77, 2.75, 16.47], [-4.77, -0.92, 19.57], [-3.18, 3.67, 21.12], [-4.77, -0.92, 22.68], [-3.17, 3.71, 25.69], [-3.18, 0.04, 27.24], [-3.18, 3.72, 28.78], [-6.36, -1.83, 7.22], [-6.36, 0.01, 8.78], [-6.36, -1.82, 10.33], [-0.0, 0.0, 13.36], [-0.0, 1.83, 14.92], [-7.94, -2.75, 16.47], [-0.0, 1.83, 19.57], [-6.36, -1.83, 21.12], [-7.94, -0.92, 22.68], [-6.36, -1.79, 25.69], [-6.35, 0.04, 27.24], [-6.35, -1.79, 28.8], [-0.0, 3.68, 7.22], [-0.0, 0.01, 8.78], [-0.0, 3.68, 10.33], [-1.59, 2.75, 13.36], [-1.59, 4.59, 14.92], [-1.59, 2.75, 16.47], [-1.59, 4.59, 19.57], [-0.0, 3.67, 21.12], [-1.59, 4.59, 22.68], [-7.94, 0.96, 25.69], [-7.94, -2.71, 27.25], [-7.94, 0.96, 28.8], [-5.27, 1.33, 53.22], [-1.9, 1.3, 53.26], [-3.59, -0.07, 52.65], [-6.36, 2.65, 52.47], [-0.83, 2.64, 52.5], [-5.1, -1.69, 51.7], [-2.1, 3.76, 51.7], [-6.86, 1.79, 50.88], [-0.28, 1.76, 50.95], [-3.55, 0.57, 50.69], [-3.61, 2.49, 49.63], [-6.2, -0.17, 49.44], [-0.99, -0.1, 49.49], [-4.98, 1.38, 48.4], [-2.15, 1.49, 48.44], [-7.55, 0.96, 48.15], [-7.55, -1.79, 48.21], [-2.15, 4.25, 47.92], [-4.98, -1.37, 47.96], [-0.99, 2.66, 46.89], [-6.2, 2.58, 46.91], [-3.6, -0.3, 46.71], [-3.51, 3.27, 45.72], [-0.28, 4.55, 45.42], [-6.73, -0.99, 45.41], [-2.37, 0.75, 44.6], [-5.29, 1.3, 44.62], [-0.86, -0.07, 43.87], [-6.35, -0.05, 43.87], [-3.6, 2.6, 43.74], [-1.69, 3.93, 43.08], [-5.0, -1.15, 43.15], [-5.01, 1.6, 41.48], [-1.7, 1.18, 41.54], [-3.6, -0.15, 40.88], [-6.36, 2.7, 40.76], [-0.86, 2.68, 40.75], [-5.29, -1.46, 40.01], [-2.36, 3.51, 40.01], [-6.73, 1.75, 39.22], [-0.28, 1.79, 39.21], [-3.51, 0.52, 38.91], [-3.61, 2.45, 37.9], [-6.2, -0.18, 37.71], [-0.99, -0.09, 37.74], [-4.98, 1.38, 36.66], [-2.15, 1.49, 36.7], [-7.55, 0.96, 36.41], [-7.55, -1.79, 36.47], [-2.2, 4.21, 36.23], [-4.94, -1.42, 36.31], [-1.03, 2.69, 35.15], [-6.22, 2.56, 35.2], [-3.68, -0.37, 34.96], [-3.48, 3.18, 34.03], [-0.45, 4.84, 34.0], [-6.24, -0.55, 33.94], [-2.27, 0.93, 32.8], [-5.72, 1.75, 32.35], [-0.81, -0.11, 32.25], [-6.19, -0.06, 32.12], [-3.54, 2.72, 31.98], [-1.57, 3.79, 31.66], [-4.51, -0.74, 31.69]], "relaxed_positions_A": [[-4.77, 0.93, 7.22], [-4.77, 2.76, 8.78], [-4.77, 0.93, 10.33], [-6.36, 0.0, 13.36], [-6.36, 1.83, 14.92], [-6.36, 0.0, 16.47], [-6.36, 1.83, 19.57], [-4.77, 0.92, 21.12], [-6.36, 1.83, 22.68], [-4.77, 0.97, 25.73], [-4.77, 2.81, 27.28], [-4.77, 0.98, 28.84], [-1.59, 0.93, 7.22], [-1.59, 2.76, 8.78], [-1.59, 0.93, 10.33], [-3.18, 0.0, 13.36], [-3.18, 1.83, 14.92], [-3.18, 0.0, 16.47], [-3.18, 1.83, 19.57], [-1.59, 0.92, 21.12], [-3.18, 1.83, 22.68], [-1.59, 0.97, 25.74], [-1.59, 2.81, 27.29], [-1.59, 0.97, 28.85], [-3.18, 3.68, 7.22], [-3.18, 0.01, 8.78], [-3.18, 3.68, 10.33], [-4.77, 2.75, 13.36], [-4.77, -0.92, 14.92], [-4.77, 2.75, 16.47], [-4.77, -0.92, 19.57], [-3.18, 3.67, 21.12], [-4.77, -0.92, 22.68], [-3.17, 3.72, 25.73], [-3.18, 0.06, 27.29], [-3.18, 3.73, 28.83], [-6.36, -1.83, 7.22], [-6.36, 0.01, 8.78], [-6.36, -1.82, 10.33], [0.0, 0.0, 13.36], [0.0, 1.83, 14.92], [-7.94, -2.75, 16.47], [0.0, 1.83, 19.57], [-6.36, -1.83, 21.12], [-7.94, -0.92, 22.68], [-6.36, -1.78, 25.74], [-6.35, 0.05, 27.29], [-6.35, -1.79, 28.85], [-0.0, 3.68, 7.22], [-0.0, 0.01, 8.78], [-0.0, 3.68, 10.33], [-1.59, 2.75, 13.36], [-1.59, 4.59, 14.92], [-1.59, 2.75, 16.47], [-1.59, 4.59, 19.57], [0.0, 3.67, 21.12], [-1.59, 4.59, 22.68], [-7.94, 0.97, 25.74], [-7.94, -2.7, 27.29], [-7.94, 0.97, 28.84], [-5.27, 1.28, 53.24], [-1.89, 1.26, 53.28], [-3.59, -0.11, 52.67], [-6.36, 2.61, 52.49], [-0.83, 2.6, 52.52], [-5.1, -1.74, 51.72], [-2.1, 3.71, 51.72], [-6.86, 1.75, 50.9], [-0.27, 1.71, 50.97], [-3.55, 0.53, 50.71], [-3.61, 2.44, 49.65], [-6.2, -0.22, 49.46], [-0.99, -0.15, 49.51], [-4.98, 1.34, 48.42], [-2.15, 1.45, 48.46], [-7.55, 0.92, 48.17], [-7.55, -1.84, 48.23], [-2.15, 4.21, 47.94], [-4.97, -1.41, 47.98], [-0.99, 2.62, 46.91], [-6.2, 2.53, 46.93], [-3.6, -0.35, 46.73], [-3.51, 3.23, 45.73], [-0.28, 4.51, 45.44], [-6.73, -1.04, 45.43], [-2.37, 0.71, 44.62], [-5.29, 1.26, 44.64], [-0.86, -0.11, 43.89], [-6.35, -0.09, 43.89], [-3.6, 2.55, 43.76], [-1.69, 3.88, 43.1], [-5.0, -1.19, 43.17], [-5.01, 1.55, 41.5], [-1.7, 1.13, 41.56], [-3.6, -0.2, 40.9], [-6.36, 2.65, 40.78], [-0.86, 2.64, 40.77], [-5.29, -1.5, 40.03], [-2.36, 3.47, 40.02], [-6.73, 1.7, 39.24], [-0.28, 1.75, 39.23], [-3.51, 0.48, 38.93], [-3.61, 2.41, 37.92], [-6.2, -0.22, 37.73], [-0.99, -0.13, 37.76], [-4.98, 1.34, 36.68], [-2.15, 1.45, 36.72], [-7.55, 0.92, 36.43], [-7.55, -1.84, 36.49], [-2.19, 4.17, 36.24], [-4.94, -1.46, 36.31], [-1.03, 2.64, 35.19], [-6.21, 2.51, 35.23], [-3.69, -0.4, 34.98], [-3.48, 3.15, 34.03], [-0.44, 4.78, 33.99], [-6.22, -0.56, 33.97], [-2.27, 0.9, 32.8], [-5.72, 1.71, 32.34], [-0.81, -0.13, 32.26], [-6.21, -0.08, 32.16], [-3.55, 2.69, 32.01], [-1.59, 3.8, 31.63], [-4.56, -0.79, 31.66]], "largest_force_eV_per_A": 0.035}, "notes_on_the_results": {"warnings": ["In the joined cell, through much of the slab of Bi₂TeO₅, some distances between neighbours have changed by about 0.4 Å beyond any strain, so it may no longer have the structure that is named."]}, "run_times": ["structure search with the learned potential PET-MAD and D3 (124 atoms): 348 s on 16 vCPUs (AMD EPYC).", "r²SCAN+rVV10 potentials and edges of a bulk crystal in our DFT code, 2 runs (3 to 32 atoms): 9 to 11 s each on 16 vCPUs (AMD EPYC).", "HSE06 band edges of a bulk crystal in our DFT code (3 atoms): 17 s on 16 vCPUs (AMD EPYC).", "HSE06 band edges of a bulk crystal in our DFT code (32 atoms): 25 s on 60 vCPUs (AMD EPYC).", "r²SCAN+rVV10 relaxation of a slab in our DFT code, 3 runs (60 to 124 atoms): 42 to 364 s each on 16 vCPUs (Intel Xeon).", "r²SCAN+rVV10 single point of a slab in our DFT code, 3 runs (60 to 124 atoms): 32 to 400 s each on 16 vCPUs (Intel Xeon)."]}